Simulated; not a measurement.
{"material": "P6₃/mmc MnBi(10-11) on P6₃mc BeO(11-20)", "family": "metals on semiconductors and insulators", "design": {"substrate": "BeO", "film": "MnBi", "fit": 1}, "method": "One abrupt interface between two stoichiometric slabs in vacuum, at 0 K, with the film strained to the substrate. Indices are on the axes of each space group's standard setting. Each crystal was relaxed beforehand in r²SCAN+rVV10 in VASP. The learned potential PET-MAD ranked its faces and endings, and with D3 chose the arrangement, and but for magnetic metals and some other magnets set the film's thinning and inner displacements and each slab's far face, which DFT holds as they are. r²SCAN+rVV10 in our DFT code (PAW, 480 eV, dipole correction) relaxed up to 6 Å on each side of the interface, and the same atoms of each slab alone, for up to three pairs of endings. The values are those of the pair with the highest work of separation less the cost of its two cuts, which is the potential's less what the bare slabs gain in DFT. Band edges are those of the unstrained bulk crystals in HSE06, plus any spin–orbit shift from r²SCAN in VASP, lined up by the atoms' potentials in each slab's middle, and followed to the interface along any field there.", "check_against_measurements": {"summary": "The barriers were compared with published measurements on 249 pairs, whatever face was measured and with a pair's two barriers related by its measured gap, and were 0.45 eV off for electrons and 0.53 for holes (root mean square), with the largest misses on wide gaps. Their differences between two substrates under one metal beat predicting none, though for electrons only narrowly without the gaps of over 5 eV, but those between two metals on one substrate didn't: they were 0.44 eV off against 0.38, though 70% of those measured at 0.2 eV or more had the right sign. The works were compared with those of 62 pairs, mostly from liquid drops on ceramics or glass and then raised by 28% (the median by which the solid metals' calculated surface energies exceed their liquids' measured surface tensions), and were 0.76 J/m² too high on average, most of all on nitrides, SiC and diamond, and their differences were worse than predicting none (1.04 against 0.54 J/m²). The dipole is unchecked. Where two metals' barriers were calculated to differ by 0.65 eV or more, the measured difference was typically a third of that, so a ranking of metals is the calculation's, and may not hold in real contacts. The 25 electron barriers that were calculated at 0.6 eV or less, with 1.5 eV or more for holes, were 0.5 eV too low on average. About a fifth of the library was added after this comparison: most of its magnets, ordered alloys and semimetals, every crystal of over 24 atoms, and those with Pr, Nd or a noble gas. Eleven electron barriers with those metals, seven of them Cr's, were then 0.77 eV off, or 0.43 without Cr on BN, which was 2.2 eV too low. Three more were stopped unfinished.", "properties": {"electron barrier": {"bar": "missed, with an error in a change of substrate of 0.63 eV, against a bar of 0.40 and 1.31 for predicting no change", "least_change_taken_as_resolved": "0.65 eV"}, "hole barrier": {"bar": "missed, with an error in a change of substrate of 0.80 eV, against a bar of 0.40 and 1.71 for predicting no change", "least_change_taken_as_resolved": "0.8 eV"}}, "failed": {"a barrier's change between two metals on one substrate": "an error of 0.44 eV, against a bar of 0.40 and 0.38 for predicting no change", "work of separation": "an error in a change of 1.04 J/m², against a bar of 0.45 and 0.54 for predicting no change"}}, "known_limit": "Against measurements of liquid metals on crystals with a gap, this method's works of separation did worse than predicting no change. They are those of ideal, clean faces, and can be many times the measured ones, above all on diamond, SiC and nitrides.", "warnings": ["r²SCAN often makes a magnetic metal's moments too large, as it may MnBi's.", "Nothing tests how far the two crystals would react in time, or whether this interface could be grown. Other faces, endings or oxygen contents can give very different values."], "substrate": {"formula": "BeO", "space_group": "P6_3mc", "lattice_lengths_A": [2.689, 2.689, 4.366], "face": "(11-20)", "cells_in_the_ending": 1, "outer_planes_before_relaxing": "Be₂O₂, Be₂O₂ at 1.3 Å, Be₂O₂ at 2.7 Å", "on_the_relaxed_bare_face": "each element's outermost atom lies at a depth of 0.0 Å for O and 0.2 Å for Be", "hse06_gap_eV": 9.59, "r2scan_rvv10_gap_without_spin_orbit_coupling_eV": 8.51, "spin_orbit_coupling_included": false, "bare_ionisation_energy_eV": 8.54, "bare_electron_affinity_eV": -1.05}, "film": {"formula": "MnBi", "space_group": "P6_3/mmc", "lattice_lengths_A": [4.28, 4.28, 5.998], "face": "(10-11)", "cells_in_the_ending": 1, "outer_planes_before_relaxing": "Mn, MnBi at 1.4 Å, Bi at 1.8 Å", "on_the_relaxed_bare_face": "each element's outermost atom lies at a depth of 0.0 Å for Mn and 1.0 Å for Bi", "note": "The lattice lengths are the unstrained crystal's, and the bare levels the strained film's.", "bare_work_function_eV": 3.57}, "fit": "2 cells of MnBi(10-11) on 3 of BeO(11-20), with [1-210] along [0001], in 61.0 Å² and 176 atoms; the film is strained by +2.0% and −0.9% in the plane and −0.6% along its normal", "values": {"electron_barrier_eV": 4.1, "hole_barrier_eV": 5.49, "work_of_separation_J_per_m2": 0.71, "shortest_distance_across_A": 2.08, "interface_dipole_eV": 0.52}, "standard_errors": {}, "definitions": {"electron_barrier_eV": "The substrate's conduction edge less the Fermi level.", "hole_barrier_eV": "The Fermi level less the substrate's valence edge.", "work_of_separation_J_per_m2": "The energy to part the interface into two relaxed slabs, with the film still strained.", "shortest_distance_across_A": "The shortest distance between an atom of the substrate and one of the film.", "interface_dipole_eV": "How far joining raises the film's levels against the substrate's, from where a common vacuum level puts them."}, "search": ["the learned potential PET-MAD, with D3's dispersion, relaxed 32 placings of 2 pairs of endings, and has a work of separation of 1.48 J/m² for this one", "BeO ends, before relaxing and in one cell of its face, in Be₂O₂, Be₂O₂ at 1.3 Å, Be₂O₂ at 2.7 Å", "MnBi ends, before relaxing and in one cell of its face, in Mn, MnBi at 1.4 Å, Bi at 1.8 Å", "the potential has no spin, and was given Ti in place of Mn", "in the search, magnetic MnBi kept its bulk's structure throughout"], "other_endings": ["in the same DFT with MnBi ending in MnBi, Bi at 0.5 Å, Mn at 1.8 Å, which ranks 0.46 J/m² behind: electron barrier 4.67 eV, hole barrier 4.93 eV, dipole +0.86 eV and work of separation 0.30 J/m², with a bare work function of 4.47 eV for MnBi and Mn–O nearest across (its joined cell's furthest atom, of Be, moved 0.29 Å)"], "bonding": "shortest distance across 2.08 Å (Mn–O, the film's atom first); contacts within 1.17 times their covalent radii and 0.7 Å of both atoms' shortest: Mn–O 3.3 per nm² at 2.08–2.09 Å", "magnetism": ["bulk MnBi is ferromagnetic, with 4.0 µB on Mn and 3.9 µB for each formula unit, which came lowest from 6 collinear starts in VASP's r²SCAN before it was relaxed, by 113 meV for each magnetic atom; longer and non-collinear orders weren't tried, and the real crystal's may differ", "in our DFT code's spheres, which differ from VASP's, its magnetic atoms nearest the interface have 3.7 to 3.8 µB on Mn, against 4.4 µB on Mn at the bare face; inside the slab they have 4.0 µB on Mn", "with spins started as in the bulk, the joined cell has 62.7 µB, and its parts 63.5"], "moments_of_the_structures_atoms_bohr_magnetons": [-0.0, -0.0, 0.0, 0.0, -0.0, -0.0, 0.0, 0.0, -0.0, -0.0, 0.0, 0.0, -0.0, -0.0, 0.0, 0.0, 0.0, 0.0, 0.0, 0.0, 0.0, 0.0, 0.0, 0.0, 0.0, 0.0, 0.0, 0.0, 0.0, 0.0, 0.0, 0.0, 0.0, 0.0, 0.0, 0.0, -0.0, 0.0, 0.0, 0.0, 0.0, 0.0, 0.0, 0.0, 0.0, 0.0, 0.01, 0.03, -0.0, -0.0, 0.0, 0.0, -0.0, 0.0, 0.0, 0.0, -0.0, -0.0, 0.0, 0.0, -0.0, -0.0, 0.0, 0.0, 0.0, 0.0, 0.0, 0.0, 0.0, 0.0, 0.0, 0.0, 0.0, 0.0, 0.0, 0.0, 0.0, 0.0, 0.0, 0.0, 0.0, 0.0, 0.0, 0.0, 0.0, 0.0, 0.0, 0.0, 0.0, 0.0, 0.0, 0.0, 0.0, 0.0, 0.03, 0.01, 0.0, 0.0, 0.0, 0.0, -0.0, -0.0, 0.0, 0.0, -0.0, -0.0, 0.0, 0.0, -0.0, -0.0, 0.0, 0.0, -0.0, -0.0, 0.0, 0.0, 0.0, 0.0, 0.0, 0.0, 0.0, -0.0, 0.0, 0.0, 0.0, 0.0, 0.0, 0.0, 0.0, -0.0, 0.0, 0.0, -0.0, 0.0, 0.0, 0.0, 0.0, -0.0, 0.0, 0.0, 0.0, 0.0, 0.0, 0.01, -0.26, 4.17, -0.23, 4.01, -0.2, 4.02, -0.19, 4.03, -0.17, 4.1, -0.15, 4.16, -0.1, 4.1, -0.11, 3.73, -0.26, 4.17, -0.23, 4.02, -0.2, 4.01, -0.19, 4.03, -0.17, 4.12, -0.14, 4.09, -0.09, 4.13, -0.12, 3.75], "structure": {"cell_A": [[4.366, 0.0, 0.0], [0.0, 13.971, 0.0], [0.0, 0.0, 40.96]], "symbols": "Be Be O O Be Be O O Be Be O O Be Be O O Be Be O O Be Be O O Be Be O O Be Be O O Be Be O O Be Be O O Be Be O O Be Be O O Be Be O O Be Be O O Be Be O O Be Be O O Be Be O O Be Be O O Be Be O O Be Be O O Be Be O O Be Be O O Be Be O O Be Be O O Be Be O O Be Be O O Be Be O O Be Be O O Be Be O O Be Be O O Be Be O O Be Be O O Be Be O O Be Be O O Be Be O O Be Be O O Bi Mn Bi Mn Bi Mn Bi Mn Bi Mn Bi Mn Bi Mn Bi Mn Bi Mn Bi Mn Bi Mn Bi Mn Bi Mn Bi Mn Bi Mn Bi Mn", "substrate_atoms": 144, "positions_from_the_learned_potential_A": [[4.26, 0.61, 6.72], [2.07, 4.05, 6.72], [2.76, 0.76, 6.54], [0.57, 3.9, 6.54], [0.0, 3.09, 7.8], [2.19, 1.57, 7.8], [2.72, 3.11, 7.84], [0.54, 1.55, 7.84], [4.36, 0.77, 9.21], [2.18, 3.89, 9.21], [2.72, 0.78, 9.19], [0.53, 3.88, 9.19], [4.37, 3.1, 10.53], [2.18, 1.55, 10.53], [2.72, 3.1, 10.53], [0.53, 1.55, 10.53], [4.37, 0.78, 11.88], [2.18, 3.88, 11.88], [2.72, 0.78, 11.88], [0.53, 3.88, 11.88], [4.37, 3.1, 13.22], [2.18, 1.55, 13.22], [2.72, 3.1, 13.22], [0.53, 1.55, 13.22], [4.37, 0.78, 14.56], [2.18, 3.88, 14.56], [2.72, 0.78, 14.56], [0.53, 3.88, 14.56], [4.37, 3.1, 15.91], [2.18, 1.55, 15.91], [2.72, 3.1, 15.91], [0.53, 1.55, 15.91], [4.36, 0.77, 17.22], [2.18, 3.88, 17.22], [2.72, 0.77, 17.26], [0.54, 3.88, 17.26], [4.36, 3.1, 18.55], [2.18, 1.56, 18.54], [2.72, 3.11, 18.59], [0.54, 1.56, 18.61], [4.35, 0.73, 19.89], [2.2, 3.89, 19.94], [2.72, 0.77, 19.95], [0.56, 3.88, 19.96], [4.27, 3.03, 21.08], [2.12, 1.7, 21.04], [2.76, 3.06, 21.22], [0.57, 1.57, 21.28], [4.26, 5.27, 6.72], [2.07, 8.71, 6.72], [2.76, 5.41, 6.54], [0.57, 8.56, 6.54], [0.0, 7.75, 7.8], [2.19, 6.23, 7.8], [2.72, 7.77, 7.84], [0.54, 6.21, 7.84], [4.36, 5.43, 9.21], [2.18, 8.54, 9.21], [2.72, 5.44, 9.19], [0.53, 8.53, 9.19], [4.37, 7.76, 10.53], [2.18, 6.21, 10.53], [2.72, 7.76, 10.53], [0.53, 6.21, 10.53], [4.37, 5.43, 11.88], [2.18, 8.54, 11.88], [2.72, 5.43, 11.88], [0.53, 8.54, 11.88], [4.37, 7.76, 13.22], [2.18, 6.21, 13.22], [2.72, 7.76, 13.22], [0.53, 6.21, 13.22], [4.37, 5.43, 14.56], [2.18, 8.54, 14.56], [2.72, 5.43, 14.56], [0.53, 8.54, 14.56], [4.37, 7.76, 15.91], [2.18, 6.21, 15.91], [2.72, 7.76, 15.91], [0.53, 6.21, 15.91], [0.0, 5.43, 17.22], [2.18, 8.54, 17.22], [2.72, 5.43, 17.26], [0.54, 8.54, 17.27], [4.36, 7.76, 18.55], [2.18, 6.21, 18.55], [2.72, 7.76, 18.62], [0.54, 6.21, 18.6], [0.02, 5.42, 19.94], [2.16, 8.59, 19.91], [2.74, 5.42, 19.96], [0.54, 8.54, 19.97], [4.31, 7.6, 21.07], [2.08, 6.28, 21.08], [2.75, 7.72, 21.3], [0.58, 6.24, 21.23], [4.26, 9.92, 6.72], [2.07, 13.37, 6.72], [2.76, 10.07, 6.54], [0.57, 13.22, 6.54], [0.0, 12.4, 7.8], [2.19, 10.88, 7.8], [2.72, 12.42, 7.84], [0.54, 10.87, 7.84], [4.36, 10.09, 9.21], [2.18, 13.2, 9.21], [2.72, 10.09, 9.19], [0.53, 13.19, 9.19], [4.37, 12.42, 10.53], [2.18, 10.87, 10.53], [2.72, 12.42, 10.53], [0.53, 10.87, 10.53], [4.37, 10.09, 11.88], [2.18, 13.19, 11.88], [2.72, 10.09, 11.88], [0.53, 13.19, 11.88], [4.37, 12.42, 13.22], [2.18, 10.87, 13.22], [2.72, 12.42, 13.22], [0.53, 10.87, 13.22], [4.37, 10.09, 14.56], [2.18, 13.19, 14.56], [2.72, 10.09, 14.56], [0.53, 13.19, 14.56], [4.37, 12.42, 15.91], [2.18, 10.87, 15.91], [2.72, 12.42, 15.91], [0.53, 10.87, 15.91], [4.36, 10.1, 17.23], [2.18, 13.19, 17.23], [2.72, 10.08, 17.27], [0.54, 13.2, 17.26], [4.36, 12.41, 18.55], [2.17, 10.88, 18.56], [2.72, 12.42, 18.59], [0.53, 10.86, 18.6], [4.36, 10.1, 19.97], [2.18, 13.19, 19.95], [2.71, 10.08, 19.98], [0.54, 13.21, 19.95], [4.25, 12.26, 21.07], [2.07, 11.04, 21.11], [2.75, 12.41, 21.23], [0.56, 10.9, 21.24], [0.17, 6.36, 34.42], [2.35, 4.45, 34.16], [0.17, 2.55, 33.9], [2.35, 6.98, 32.59], [2.35, 4.43, 31.29], [0.17, 2.52, 31.02], [0.17, 7.6, 30.76], [0.17, 5.05, 29.46], [0.17, 2.5, 28.15], [0.17, 7.58, 27.89], [2.35, 5.67, 27.63], [2.35, 3.12, 26.32], [0.17, 7.55, 25.02], [2.35, 5.65, 24.76], [0.17, 3.74, 24.49], [2.35, 8.17, 23.19], [2.35, 13.35, 34.42], [0.17, 11.44, 34.16], [2.35, 9.53, 33.9], [0.17, 13.97, 32.59], [0.17, 11.42, 31.29], [2.35, 9.51, 31.02], [2.35, 0.62, 30.76], [2.35, 12.04, 29.46], [2.35, 9.48, 28.15], [2.35, 0.59, 27.89], [0.17, 12.66, 27.63], [0.17, 10.1, 26.32], [2.35, 0.57, 25.02], [0.17, 12.63, 24.76], [2.35, 10.72, 24.49], [0.17, 1.19, 23.19]], "relaxed_positions_A": [[4.26, 0.61, 6.72], [2.07, 4.05, 6.72], [2.76, 0.76, 6.54], [0.57, 3.9, 6.54], [0.0, 3.09, 7.8], [2.19, 1.57, 7.8], [2.72, 3.11, 7.84], [0.54, 1.55, 7.84], [4.36, 0.77, 9.21], [2.18, 3.89, 9.21], [2.72, 0.78, 9.19], [0.53, 3.88, 9.19], [4.37, 3.1, 10.53], [2.18, 1.55, 10.53], [2.72, 3.1, 10.53], [0.53, 1.55, 10.53], [4.37, 0.78, 11.88], [2.18, 3.88, 11.88], [2.72, 0.78, 11.88], [0.53, 3.88, 11.88], [4.37, 3.1, 13.22], [2.18, 1.55, 13.22], [2.72, 3.1, 13.22], [0.53, 1.55, 13.22], [4.37, 0.78, 14.56], [2.18, 3.88, 14.56], [2.72, 0.78, 14.56], [0.53, 3.88, 14.56], [4.37, 3.1, 15.91], [2.18, 1.55, 15.91], [2.72, 3.1, 15.91], [0.53, 1.55, 15.91], [4.36, 0.78, 17.26], [2.18, 3.88, 17.25], [2.71, 0.78, 17.25], [0.53, 3.88, 17.26], [4.36, 3.1, 18.6], [2.18, 1.56, 18.58], [2.71, 3.11, 18.59], [0.53, 1.55, 18.61], [4.35, 0.76, 19.97], [2.18, 3.88, 19.98], [2.71, 0.78, 19.95], [0.53, 3.87, 19.97], [4.28, 3.05, 21.22], [2.1, 1.7, 21.09], [2.74, 3.07, 21.22], [0.56, 1.57, 21.28], [4.26, 5.27, 6.72], [2.07, 8.71, 6.72], [2.76, 5.41, 6.54], [0.57, 8.56, 6.54], [0.0, 7.75, 7.8], [2.19, 6.23, 7.8], [2.72, 7.77, 7.84], [0.54, 6.21, 7.84], [4.36, 5.43, 9.21], [2.18, 8.54, 9.21], [2.72, 5.44, 9.19], [0.53, 8.53, 9.19], [4.37, 7.76, 10.53], [2.18, 6.21, 10.53], [2.72, 7.76, 10.53], [0.53, 6.21, 10.53], [4.37, 5.43, 11.88], [2.18, 8.54, 11.88], [2.72, 5.43, 11.88], [0.53, 8.54, 11.88], [4.37, 7.76, 13.22], [2.18, 6.21, 13.22], [2.72, 7.76, 13.22], [0.53, 6.21, 13.22], [4.37, 5.43, 14.56], [2.18, 8.54, 14.56], [2.72, 5.43, 14.56], [0.53, 8.54, 14.56], [4.37, 7.76, 15.91], [2.18, 6.21, 15.91], [2.72, 7.76, 15.91], [0.53, 6.21, 15.91], [-0.0, 5.43, 17.25], [2.18, 8.54, 17.26], [2.72, 5.43, 17.25], [0.53, 8.54, 17.26], [4.36, 7.76, 18.59], [2.18, 6.21, 18.58], [2.71, 7.77, 18.62], [0.53, 6.2, 18.59], [0.01, 5.41, 19.98], [2.17, 8.57, 19.98], [2.72, 5.43, 19.95], [0.53, 8.54, 19.97], [4.29, 7.61, 21.11], [2.08, 6.3, 21.1], [2.74, 7.72, 21.29], [0.57, 6.23, 21.22], [4.26, 9.92, 6.72], [2.07, 13.37, 6.72], [2.76, 10.07, 6.54], [0.57, 13.22, 6.54], [0.0, 12.4, 7.8], [2.19, 10.88, 7.8], [2.72, 12.42, 7.84], [0.54, 10.87, 7.84], [4.36, 10.09, 9.21], [2.18, 13.2, 9.21], [2.72, 10.09, 9.19], [0.53, 13.19, 9.19], [4.37, 12.42, 10.53], [2.18, 10.87, 10.53], [2.72, 12.42, 10.53], [0.53, 10.87, 10.53], [4.37, 10.09, 11.88], [2.18, 13.19, 11.88], [2.72, 10.09, 11.88], [0.53, 13.19, 11.88], [4.37, 12.42, 13.22], [2.18, 10.87, 13.22], [2.72, 12.42, 13.22], [0.53, 10.87, 13.22], [4.37, 10.09, 14.56], [2.18, 13.19, 14.56], [2.72, 10.09, 14.56], [0.53, 13.19, 14.56], [4.37, 12.42, 15.91], [2.18, 10.87, 15.91], [2.72, 12.42, 15.91], [0.53, 10.87, 15.91], [4.36, 10.09, 17.26], [2.18, 13.19, 17.26], [2.71, 10.09, 17.26], [0.53, 13.2, 17.25], [4.36, 12.41, 18.58], [2.17, 10.87, 18.61], [2.71, 12.42, 18.59], [0.52, 10.86, 18.6], [4.36, 10.09, 20.01], [2.17, 13.2, 19.99], [2.71, 10.09, 19.99], [0.52, 13.21, 19.95], [4.24, 12.27, 21.09], [2.08, 11.01, 21.21], [2.74, 12.41, 21.23], [0.55, 10.91, 21.24], [0.21, 6.33, 34.27], [2.39, 4.43, 34.0], [0.21, 2.52, 33.74], [2.39, 6.95, 32.44], [2.39, 4.4, 31.13], [0.21, 2.5, 30.87], [0.21, 7.57, 30.61], [0.21, 5.02, 29.3], [0.21, 2.47, 27.97], [0.21, 7.55, 27.69], [2.39, 5.64, 27.56], [2.4, 3.15, 26.07], [0.23, 7.53, 24.81], [2.41, 5.64, 24.67], [0.23, 3.87, 24.17], [2.41, 8.24, 23.28], [2.39, 13.32, 34.27], [0.21, 11.41, 34.0], [2.39, 9.5, 33.74], [0.21, 13.94, 32.44], [0.21, 11.39, 31.13], [2.39, 9.48, 30.87], [2.39, 0.59, 30.61], [2.39, 12.01, 29.3], [2.39, 9.44, 28.0], [2.39, 0.59, 27.68], [0.21, 12.64, 27.59], [0.22, 10.11, 26.17], [2.42, 0.5, 24.79], [0.23, 12.58, 24.72], [2.41, 10.77, 24.33], [0.23, 1.22, 23.3]], "largest_force_eV_per_A": 0.057}, "run_times": ["structure search with the learned potential PET-MAD and D3 (176 atoms): 661 s on 16 vCPUs (AMD EPYC).", "r²SCAN+rVV10 potentials and edges of a bulk crystal in our DFT code (4 atoms): 3 s on 16 vCPUs (AMD EPYC).", "HSE06 band edges of a bulk crystal in our DFT code (4 atoms): 4 s on 16 vCPUs (AMD EPYC).", "r²SCAN+rVV10 relaxation of a slab in our DFT code, 5 runs (32 to 176 atoms): 61 to 1,763 s each on 16 vCPUs (AMD EPYC, Intel Xeon).", "r²SCAN+rVV10 single point of a slab in our DFT code, 4 runs (32 to 176 atoms): 88 to 1,291 s each on 16 vCPUs (Intel Xeon).", "r²SCAN+rVV10 single point of a slab in our DFT code (176 atoms): 295 s on 60 vCPUs (Intel Xeon)."]}